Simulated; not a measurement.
{"subject": "Segregation of O to the Σ5 (210)[001] symmetric tilt boundary of Mo (bcc)", "series": ["Guests at the Σ5 (210)[001] symmetric tilt boundary of Mo (bcc), in which the guest changes", "O at the grain boundaries of Mo (bcc), in which the boundary changes", "O at the Σ5 (210)[001] symmetric tilt boundary of bcc metals, in which the host changes"], "method": "Plane-wave PAW r²SCAN, at a cutoff of 540 eV, with no spin–orbit coupling, zero-point energy or entropy. The periodic cell has 146 sites and one guest for every 0.89 nm² of the boundary, 7.0 Å from its images. Its size is fixed, and its second boundary, whose atoms are held, is 13.1 Å away. The learned potential PET-MAD proposed forms at the boundary from 272 starts. r²SCAN relaxed 21 of those forms, mostly the likeliest to be lowest. The perfect crystal, in a cell of 128 sites, was searched likewise. The starts had the guest both on sites and in holes, and an atom that it replaces goes to the perfect crystal. A guest beside a vacancy wasn't tried, and a large one may lie lower there. Relaxations ran to 0.015 eV/Å, looser than the program's default, on 4 k-points with a Gaussian smearing of 0.25 eV. Each energy is a single point on 24 k-points, at a smearing of 0.15 eV, with a search for lower electronic states, extrapolated to no smearing. In those the program solves a few k-points and interpolates to the rest, which isn't its default, and the search's trials take a coarser mesh. The other cells' meshes are about as dense. The other methods are such single points on r²SCAN's lowest structures, scaled to their own volume of Mo: PBEsol (510 eV, lengths × 0.9932) and RPBE (510 eV, lengths × 1.008). Neighbours are an element's atoms up to 1.25 times as far as its nearest. A segregation energy is a form's energy less that of the guest's lowest form in the perfect crystal, so a negative one means that the boundary binds it. Whether the guest would dissolve or precipitate isn't tested.", "known_errors": "In our tests on 14 cases in metals, twice the area moved the lowest segregation energy by 0.04 eV on average (6% of the mean size, and at most 0.20 eV), and the change in the work of separation by 0.05 eV on average (5% of the mean size, and at most 0.39 eV). Harder searches on other potentials found a form over 0.05 eV lower, in the bulk or at the boundary, in none of 40 random cases, and on the faces in 1 of 40.", "lab_check": "This sort missed its lab check, of segregation energies in metals. Differences between guests' enthalpies in one metal were off by 0.43 eV, or 139% of their measured size. The median of three of our higher-energy boundaries stood for a polycrystal. Ours is the lowest site's energy at 0 K, while a measurement is made hot, and averages over many sites.", "clean_boundary": {"method": "r²SCAN", "crystal": "bcc", "sigma": 5, "disorientation_deg": 36.87, "energy_J_m2": 2.16, "excess_volume_A": 0.24, "work_of_separation_J_m2": 4.6, "roomiest_hole_radius_A": 2.07, "roomiest_hole_radius_in_the_bulk_A": 1.76, "repeat_in_coincidence_cells": 4, "found_by": "A search of 8,089 trials on interatomic potentials, ranked by the learned PET-MAD, varied the grains' slide, the boundary's number of atoms and its repeat, at the crystal's composition. r²SCAN relaxed the lowest candidates, and this is the lowest of those that ended soundly, or the simplest that ties with it. Another form lies within 3% of its energy."}, "in_the_perfect_crystal": [{"form": "interstitial", "r²SCAN": {"nearest_site_of_the_clean_cell_A": 1.74, "guest_to_neighbours_A": {"Mo": [1.95, 1.96, 1.96, 1.96]}, "guest_Voronoi_volume_A3": 10.2, "largest_move_of_the_host_A": 0.21, "guest_Bader_charge_e": -1.24}}, {"form": "in place of Mo", "r²SCAN": {"site_without_the_guest": {"neighbours": "14 Mo at a mean 2.91 Å", "Voronoi_volume_A3": 15.6}, "guest_off_that_site_A": 1.3, "guest_to_neighbours_A": {"Mo": [2.03, 2.18, 2.18, 2.19, 2.19]}, "guest_Voronoi_volume_A3": 13.4, "largest_move_of_the_host_A": 0.18, "guest_Bader_charge_e": -1.2, "above_the_lowest_eV": 0.33}}], "at_the_boundary": [{"form": "interstitial, 1.0 Å from the plane", "such_places_per_nm2": 2.25, "r²SCAN": {"nearest_site_of_the_clean_cell_A": 1.67, "guest_to_neighbours_A": {"Mo": [2.02, 2.07, 2.08, 2.14, 2.14]}, "guest_Voronoi_volume_A3": 11.7, "largest_move_of_the_host_A": 0.4, "guest_Bader_charge_e": -1.25, "segregation_energy_eV": -2.64}}, {"form": "interstitial, 1.0 Å from the plane", "such_places_per_nm2": 2.25, "r²SCAN": {"nearest_site_of_the_clean_cell_A": 1.36, "guest_to_neighbours_A": {"Mo": [2.02, 2.07, 2.08, 2.14, 2.14]}, "guest_Voronoi_volume_A3": 11.7, "largest_move_of_the_host_A": 0.73, "guest_Bader_charge_e": -1.25, "segregation_energy_eV": -2.61}}, {"form": "interstitial, 0.5 Å from the plane", "such_places_per_nm2": 2.25, "r²SCAN": {"nearest_site_of_the_clean_cell_A": 1.79, "guest_to_neighbours_A": {"Mo": [2.05, 2.09, 2.09, 2.16, 2.28]}, "guest_Voronoi_volume_A3": 11.7, "largest_move_of_the_host_A": 0.29, "guest_Bader_charge_e": -1.26, "segregation_energy_eV": -2.58}}, {"form": "interstitial, 0.5 Å from the plane", "such_places_per_nm2": 2.25, "r²SCAN": {"nearest_site_of_the_clean_cell_A": 1.78, "guest_to_neighbours_A": {"Mo": [2.05, 2.08, 2.1, 2.16, 2.28]}, "guest_Voronoi_volume_A3": 11.7, "largest_move_of_the_host_A": 0.55, "guest_Bader_charge_e": -1.26, "segregation_energy_eV": -2.56}}, {"form": "interstitial, 0.7 Å from the plane", "such_places_per_nm2": 2.25, "r²SCAN": {"nearest_site_of_the_clean_cell_A": 1.95, "guest_to_neighbours_A": {"Mo": [2.14, 2.14, 2.16, 2.16, 2.17, 2.29]}, "guest_Voronoi_volume_A3": 10.7, "largest_move_of_the_host_A": 0.26, "guest_Bader_charge_e": -1.28, "segregation_energy_eV": -2.47}}, {"form": "interstitial, 0.7 Å from the plane", "such_places_per_nm2": 2.25, "r²SCAN": {"nearest_site_of_the_clean_cell_A": 1.76, "guest_to_neighbours_A": {"Mo": [2.13, 2.14, 2.16, 2.16, 2.17, 2.29]}, "guest_Voronoi_volume_A3": 10.7, "largest_move_of_the_host_A": 0.61, "guest_Bader_charge_e": -1.28, "segregation_energy_eV": -2.44}}, {"form": "in place of Mo, on the plane", "such_places_per_nm2": 1.13, "r²SCAN": {"site_without_the_guest": {"neighbours": "8 Mo at a mean 2.70 Å", "Voronoi_volume_A3": 16.4}, "guest_off_that_site_A": 0.8, "guest_to_neighbours_A": {"Mo": [2.17, 2.17, 2.2, 2.21, 2.42, 2.45]}, "guest_Voronoi_volume_A3": 12.1, "largest_move_of_the_host_A": 0.62, "guest_Bader_charge_e": -1.24, "segregation_energy_eV": -2.24}}, {"form": "in place of Mo, on the plane", "such_places_per_nm2": 2.25, "r²SCAN": {"site_without_the_guest": {"neighbours": "9 Mo at a mean 2.75 Å", "Voronoi_volume_A3": 16.4}, "guest_off_that_site_A": 0.95, "guest_to_neighbours_A": {"Mo": [2.16, 2.17, 2.2, 2.21, 2.41, 2.47]}, "guest_Voronoi_volume_A3": 12.1, "largest_move_of_the_host_A": 0.88, "guest_Bader_charge_e": -1.24, "segregation_energy_eV": -2.16}}, {"form": "interstitial, 1.8 Å from the plane", "such_places_per_nm2": 2.25, "r²SCAN": {"nearest_site_of_the_clean_cell_A": 1.57, "guest_to_neighbours_A": {"Mo": [2.04, 2.05, 2.09, 2.1, 2.18]}, "guest_Voronoi_volume_A3": 11.3, "largest_move_of_the_host_A": 0.65, "guest_Bader_charge_e": -1.25, "segregation_energy_eV": -2.15}}, {"form": "interstitial, 0.5 Å from the plane", "such_places_per_nm2": 2.25, "r²SCAN": {"nearest_site_of_the_clean_cell_A": 1.85, "guest_to_neighbours_A": {"Mo": [2.04, 2.05, 2.06, 2.07]}, "guest_Voronoi_volume_A3": 12.0, "largest_move_of_the_host_A": 0.2, "guest_Bader_charge_e": -1.23, "segregation_energy_eV": -2.11}}, {"form": "interstitial, 1.8 Å from the plane", "such_places_per_nm2": 2.25, "r²SCAN": {"nearest_site_of_the_clean_cell_A": 1.56, "guest_to_neighbours_A": {"Mo": [2.05, 2.05, 2.1, 2.1, 2.18]}, "guest_Voronoi_volume_A3": 11.3, "largest_move_of_the_host_A": 0.68, "guest_Bader_charge_e": -1.25, "segregation_energy_eV": -2.11}}, {"form": "interstitial, 0.5 Å from the plane", "such_places_per_nm2": 2.25, "r²SCAN": {"nearest_site_of_the_clean_cell_A": 1.86, "guest_to_neighbours_A": {"Mo": [2.04, 2.05, 2.06, 2.07]}, "guest_Voronoi_volume_A3": 12.0, "largest_move_of_the_host_A": 0.28, "guest_Bader_charge_e": -1.23, "segregation_energy_eV": -2.09}}, {"form": "interstitial, 1.8 Å from the plane", "such_places_per_nm2": 2.25, "r²SCAN": {"nearest_site_of_the_clean_cell_A": 1.62, "guest_to_neighbours_A": {"Mo": [2.05, 2.06, 2.09, 2.1, 2.18]}, "guest_Voronoi_volume_A3": 11.3, "largest_move_of_the_host_A": 0.75, "guest_Bader_charge_e": -1.25, "segregation_energy_eV": -2.09}}, {"form": "interstitial, 0.4 Å from the plane", "such_places_per_nm2": 2.25, "r²SCAN": {"nearest_site_of_the_clean_cell_A": 1.81, "guest_to_neighbours_A": {"Mo": [2.04, 2.05, 2.07, 2.08]}, "guest_Voronoi_volume_A3": 12.0, "largest_move_of_the_host_A": 0.48, "guest_Bader_charge_e": -1.23, "segregation_energy_eV": -2.08}}, {"form": "interstitial, 0.5 Å from the plane", "such_places_per_nm2": 2.25, "r²SCAN": {"nearest_site_of_the_clean_cell_A": 1.86, "guest_to_neighbours_A": {"Mo": [2.05, 2.05, 2.05, 2.07]}, "guest_Voronoi_volume_A3": 11.9, "largest_move_of_the_host_A": 0.21, "guest_Bader_charge_e": -1.22, "segregation_energy_eV": -2.05}}, {"form": "interstitial, 2.2 Å from the plane", "such_places_per_nm2": 2.25, "r²SCAN": {"nearest_site_of_the_clean_cell_A": 1.25, "guest_to_neighbours_A": {"Mo": [2.13, 2.14, 2.17, 2.19, 2.2, 2.24]}, "guest_Voronoi_volume_A3": 10.9, "largest_move_of_the_host_A": 0.96, "guest_Bader_charge_e": -1.26, "segregation_energy_eV": -1.9}}], "lowest_form": {"segregation_energy_eV": {"r²SCAN": -2.64, "PBEsol": -2.55, "RPBE": -2.42}, "agreement": "The methods agree on the sign. In r²SCAN, PBEsol and RPBE the boundary binds the guest. They span 0.22 eV, or 8% of the largest."}, "cohesion": {"method": "The cell is parted at the weakest cut that was found for the clean boundary (others may be as weak) by 13 Å of vacuum, with a dipole correction, and relaxed. The change in the work of separation is the guest's energy on the faces less that in its lowest form at the boundary (Rice and Wang's measure), so a positive one strengthens it and a negative one embrittles it. This is ideal brittle parting, with no plasticity, and it matters only as far as the guest gathers there. r²SCAN relaxed 9 of the potential's forms on the faces. Places that would also send a loosely bound Mo atom of the face to the perfect crystal aren't counted.", "lab_check": "This sort passed its lab check, of the sign of a guest's effect on cohesion in metals. Most of those measurements are loose, and the size of the change is unchecked.", "with_the_guest_in_its_lowest_form_on_or_just_under_either_face": {"form": "added, 0.3 Å beyond the outermost plane of a face", "r²SCAN": {"guest_to_neighbours_A": {"Mo": [2.0, 2.0, 2.14]}, "largest_move_of_the_host_A": 0.12, "guest_Bader_charge_e": -1.16, "change_in_work_function_eV": 0.02, "segregation_energy_eV": -4.87}, "change_in_work_of_separation_eV_per_guest": {"r²SCAN": -2.23, "PBEsol": -2.18, "RPBE": -2.32}, "at_this_coverage": {"r²SCAN": {"J_m2": -0.4, "percent_of_the_clean_work": -8.7}}, "agreement": "The methods agree on the sign. In r²SCAN, PBEsol and RPBE it lowers the work of separation of the boundary. They span 0.14 eV, or 6% of the largest."}, "with_the_guest_left_where_that_cut_finds_it": {"form": "added, 1.1 Å beyond the outermost plane of a face", "r²SCAN": {"guest_to_neighbours_A": {"Mo": [1.99, 2.01, 2.17]}, "largest_move_of_the_host_A": 0.14, "guest_Bader_charge_e": -1.13, "change_in_work_function_eV": 0.19, "segregation_energy_eV": -4.16}, "change_in_work_of_separation_eV_per_guest": {"r²SCAN": -1.52, "PBEsol": -1.52, "RPBE": -1.69}, "at_this_coverage": {"r²SCAN": {"J_m2": -0.27, "percent_of_the_clean_work": -6.0}}, "agreement": "The methods agree on the sign. In r²SCAN, PBEsol and RPBE it lowers the work of this parting, which isn't the easiest. They span 0.17 eV, or 10% of the largest."}}, "structure": {"about": "The lowest form at the boundary, relaxed in r²SCAN, in Å, from the guest outwards. The boundary is normal to z.", "cell": [[12.603, 0.0, 0.0], [0.0, 7.045, 0.0], [0.0, 0.0, 26.192]], "atoms": "O 0.00 0.00 0.00; Mo 0.00 1.94 -0.56; Mo 1.37 -0.78 1.35; Mo -1.38 -0.76 1.35; Mo -1.60 -0.32 -1.38; Mo 1.61 -0.32 -1.38; Mo 0.00 -2.41 -2.15; Mo -1.61 -3.05 -0.09; Mo 1.61 -3.05 -0.09; Mo -0.01 -0.21 3.47; Mo 0.01 0.44 -3.47; Mo 1.62 1.86 2.51; Mo -1.64 1.86 2.51; Mo -3.14 1.81 -0.54; Mo 3.15 1.81 -0.54; Mo -0.01 -3.10 2.00; Mo 3.81 -0.53 0.93; Mo -3.82 -0.52 0.93; Mo -1.57 2.50 -2.74; Mo 1.58 2.50 -2.75; Mo -3.16 -2.38 -2.11; Mo 3.16 -2.38 -2.12; Mo 3.12 -0.24 3.40; Mo -3.14 -0.24 3.41; Mo -3.14 0.45 -3.50; Mo 3.15 0.44 -3.50; Mo -1.57 -1.68 -4.19; Mo 1.59 -1.69 -4.19; Mo 3.14 -3.04 2.00; Mo -3.15 -3.03 2.00; Mo 1.55 -2.38 4.06; Mo -1.57 -2.38 4.06; Mo -4.72 -0.24 -1.52; Mo 4.73 -0.24 -1.52; Mo -0.01 2.56 4.72; Mo 4.76 1.78 2.37; Mo -4.78 1.79 2.37; Mo -4.75 -3.04 -0.09; Mo 4.75 -3.04 -0.09; Mo 1.57 0.46 5.44; Mo -1.59 0.46 5.44; Mo 0.01 3.24 -4.88; Mo -1.57 1.15 -5.58; Mo 1.59 1.14 -5.59; Mo -4.72 2.54 -2.78; Mo 4.73 2.54 -2.79; Mo 3.14 2.54 4.68; Mo -3.16 2.55 4.69; Mo 6.30 -0.62 0.63; Mo 0.01 -0.96 -6.29; Mo -0.01 -1.68 6.17; Mo -4.72 -1.69 -4.23; Mo 4.74 -1.69 -4.24; Mo -6.30 1.85 -0.55; Mo 4.71 -2.37 4.00; Mo -4.73 -2.37 4.00; Mo -3.15 3.25 -4.89; Mo 3.16 3.25 -4.90; Mo -6.30 -2.38 -2.15; Mo 6.29 -0.26 3.23; Mo 3.14 -1.68 6.12; Mo -3.16 -1.68 6.13; Mo -3.14 -0.96 -6.31; Mo 3.16 -0.97 -6.33; Mo 4.73 0.47 5.38; Mo -4.75 0.47 5.39; Mo -6.30 0.46 -3.52; Mo 6.29 -2.97 1.97; Mo -4.72 1.15 -5.62; Mo 4.73 1.15 -5.64; Mo -0.02 1.16 7.56; Mo 1.56 3.26 6.83; Mo -1.59 3.26 6.83; Mo -1.57 -3.06 -6.96; Mo 1.59 -3.07 -6.98; Mo 0.01 1.84 -7.69; Mo 6.29 2.54 4.63; Mo 3.14 1.16 7.51; Mo -3.17 1.16 7.53; Mo 1.56 -0.96 8.25; Mo -1.59 -0.96 8.26; Mo -3.15 1.84 -7.70; Mo 3.17 1.84 -7.72; Mo -1.56 -0.25 -8.41; Mo 1.59 -0.25 -8.42; Mo -6.30 3.25 -4.92; Mo 4.71 3.27 6.78; Mo -4.74 3.27 6.79; Mo 6.29 -1.67 6.08; Mo -6.29 -0.96 -6.33; Mo -4.72 -3.07 -7.01; Mo 4.73 -3.07 -7.03; Mo 0.00 -2.37 -9.06; Mo -0.02 -3.06 8.96; Mo 4.72 -0.95 8.20; Mo -4.74 -0.95 8.21; Mo -4.71 -0.24 -8.45; Mo 4.74 -0.23 -8.48; Mo 6.29 1.16 7.47; Mo -3.12 -2.37 -9.08; Mo 3.13 -3.06 8.89; Mo 3.15 -2.38 -9.10; Mo 1.55 1.84 9.64; Mo -3.17 -3.06 8.92; Mo -1.59 1.85 9.66; Mo -1.56 2.53 -9.66; Mo 1.57 2.54 -9.69; Mo -6.29 1.84 -7.74; Mo -0.02 -0.23 10.40; Mo 0.03 0.45 -10.63; Mo 3.13 -0.24 10.34; Mo -3.17 -0.23 10.36; Mo 4.71 1.85 9.59; Mo -4.74 1.85 9.61; Mo -4.67 2.55 -9.78; Mo -3.17 0.48 -10.66; Mo 3.20 0.50 -10.71; Mo 4.72 2.57 -9.86; Mo 6.29 -3.06 8.86; Mo -6.28 -2.37 -9.12; Mo -1.56 -1.67 -11.09; Mo 1.55 -1.72 -11.10; Mo 1.57 -2.37 11.02; Mo -1.60 -2.37 11.03; Mo -0.01 2.57 11.78; Mo 6.29 -0.24 10.31; Mo 4.72 -2.37 10.97; Mo -4.69 -1.71 -11.11; Mo -0.13 2.92 -11.85; Mo -4.76 -2.36 10.99; Mo 4.72 -1.75 -11.13; Mo 3.15 2.54 11.60; Mo -3.22 2.56 11.68; Mo 6.29 0.54 -10.73; Mo -2.69 2.91 -12.01; Mo 2.36 2.83 -12.14; Mo 1.52 0.50 12.62; Mo -1.57 0.54 12.65; Mo 0.00 -1.75 13.04; Mo 4.69 0.45 12.54; Mo 6.28 2.54 11.57; Mo -4.72 0.48 12.58; Mo 3.17 -1.72 13.01; Mo -3.20 -1.71 13.02; Mo -5.19 2.91 -12.27; Mo 4.85 2.92 -12.43; Mo 6.28 -1.67 13.01"}, "run_times": ["relaxations with the learned potential PET-MAD, which propose the guest's sites, 3 runs (128 to 146 atoms): 91 to 1,335 s each on 16 vCPUs (AMD EPYC, Intel Xeon).", "r²SCAN relaxation, 5 runs (128 to 129 atoms): 162 to 527 s each on 8 vCPUs (AMD EPYC).", "r²SCAN single point, with a search for lower electronic states, in the DFT code, 23 runs (128 to 147 atoms): 36 to 88 s each on one H200.", "PBEsol stresses of the perfect crystal, for its lattice, in the DFT code (1 atoms): 5 s on 16 vCPUs (AMD EPYC).", "PBEsol single point, with a search for lower electronic states, in the DFT code (129 atoms): 242 s on 16 vCPUs (AMD EPYC).", "PBEsol single point, with a search for lower electronic states, in the DFT code, 5 runs (128 to 147 atoms): 27 to 44 s each on one H200.", "RPBE stresses of the perfect crystal, for its lattice, in the DFT code (1 atoms): 4 s on 16 vCPUs (AMD EPYC).", "RPBE single point, with a search for lower electronic states, in the DFT code (129 atoms): 234 s on 16 vCPUs (AMD EPYC).", "RPBE single point, with a search for lower electronic states, in the DFT code, 5 runs (128 to 147 atoms): 25 to 46 s each on one H200.", "r²SCAN relaxation, 24 runs (146 to 147 atoms): 16 to 30 s each on one H200.", "r²SCAN relaxation, 24 runs (145 to 147 atoms): 239 to 1,654 s each on 16 vCPUs (AMD EPYC, Intel Xeon).", "r²SCAN relaxation, 2 runs (145 to 146 atoms): 19 to 24 s each on one H100.", "PBEsol single point, with a search for lower electronic states, in the DFT code, in which at least one calculation stopped for want of memory: 128 s on 16 vCPUs (Intel Xeon).", "PBEsol single point, with a search for lower electronic states, in the DFT code (147 atoms): 545 s on 32 vCPUs (AMD EPYC).", "RPBE single point, with a search for lower electronic states, in the DFT code, in which at least one calculation stopped for want of memory: 187 s on 16 vCPUs (Intel Xeon).", "RPBE single point, with a search for lower electronic states, in the DFT code (147 atoms): 1,029 s on 32 vCPUs (Intel Xeon)."]}